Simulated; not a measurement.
{"formula": "Sr3Si2P4", "space_group": "C2/c", "property": "effective masses", "method": {"name": "r²SCAN+rVV10 without spin–orbit coupling or phonons, as the bare bands' conductivity masses, averaged over each edge's carriers at 300 K", "program": "The DFT code and BoltzTraP2 26.3.1", "known_error": "In our tests against HSE06 with spin–orbit coupling, r²SCAN's mean masses were 8% off for the electrons of 12 semiconductors and 13% off for the holes of nine, which were mostly too light."}, "notes": ["A carrier's mass is the harmonic mean over directions.", "The distance to the next band is the least at one k-point, among the states within 0.1 eV of the edge.", "Coordinates of k are in the reciprocal axes of the conventional cell.", "The remaining notes are on the crystal's structure and ground state.", "The gap in r²SCAN+rVV10 is typically 20 to 30% too narrow, by our tests."], "structure": {"cell": {"a": 9.009, "b": 16.35, "c": 7.184, "beta": 122.34}, "sites": [["Sr", "4e", 0, 0.0575, 0.25], ["Sr", "4e", 0, 0.5646, 0.25], ["Sr", "4e", 0, 0.8118, 0.25], ["Si", "8f", 0.1542, 0.32, 0.3462], ["P", "8f", 0.2451, 0.4307, 0.2546], ["P", "8f", 0.2467, 0.1973, 0.2867]], "relaxed_in": "r²SCAN+rVV10", "starting_structure": "a guess, made by putting other elements into another crystal's structure, and relaxing or resizing it with learned potentials"}, "values": {"electron_mass_mₑ": 0.41, "electron_masses_by_direction_mₑ": {"along b": 0.24, "at 7° from a": 0.38, "at 7° from the normal to the ab plane": 2.5}, "electron_density_of_states_mass_mₑ": 0.6, "effective_density_of_conduction_states_at_300_K_per_cm3": 1.2e+19, "conduction_bottom_at": "Γ", "distance_to_the_next_conduction_band_eV": 1.06, "hole_mass_mₑ": 1.5, "hole_masses_by_direction_mₑ": {"at 3° from a": 0.87, "at 3° from the normal to the ab plane": 2.4, "along b": 2.5}, "hole_density_of_states_mass_mₑ": 2.7, "effective_density_of_valence_states_at_300_K_per_cm3": 1.1e+20, "valence_top_at": "near k = (0.42, 0.05, −0.52)", "distance_to_the_next_valence_band_eV": 0.15}, "ground_state": {"method": "r²SCAN+rVV10", "program": "dft", "energy_above_hull_meV_per_atom": 0, "magnetic_order": "none"}, "run_times": {"this_property": ["r²SCAN+rVV10 single point with band energies, 6 runs (18 atoms, 24 k-points): from 14 s (bands at 44 k-points) to 32 s (bands at 320 k-points) on 16 vCPUs (AMD EPYC), summing to 2.3 min.", "r²SCAN+rVV10 single point with band energies (18 atoms, 24 k-points, bands at 1 k-point): 13 s on 4 vCPUs (AMD EPYC).", "BoltzTraP2, band interpolation and Boltzmann transport (18 atoms, 5 bands, 797 irreducible k-points): 23 s on 4 vCPUs (AMD EPYC).", "Together these used 40 vCPU-minutes."]}}